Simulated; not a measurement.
{"series": "O replaced by 2 X (0.9 per nm², or 1/4 for each (1×1) cell of the unreconstructed face), on a rearranged form of bare monoclinic ZrO₂(001)", "what_changes": "the halogen X", "about": "These values are gathered from the members' own records, and the series may have further members that aren't given here. A pair of members is compared in the methods that have both. The methods disagree on it if two put it in opposite orders, each by more than any stated margin, and it's otherwise too close to tell if one is within that margin. Signs are counted likewise. A percentage is null where the mean size is within the margin. Agreement between methods doesn't show that they're right.", "quantities": [{"quantity": "the mean energy of O(surface) + 2 HX(g) → 2 X(surface) + H₂O(g), in eV", "methods_and_checks": ["r²SCAN+rVV10, on the lowest structures that a search on learned potentials and DFT's relaxations found. A mean or a change counts from the starting surface. RPBE, rev-vdW-DF2 and HSE06 are single points on the r²SCAN+rVV10 structures and lattice, and of those only rev-vdW-DF2 has dispersion. The cell keeps the untreated lattice, so a modified layer can be strained. Energies have no zero-point, thermal or spin–orbit terms, and none is a barrier. These values haven't been checked against measurements. The starting surface is a rearranged form, which a search with nothing added found below the surface as it was first made."], "members": [{"member": "F", "note": "Back bonds broken in the cell, besides those of the atoms that were exchanged: 1. Added atoms that lie beneath a neighbour: 0. New bonds among the surface's own atoms: 1 Zr–O. A structure with no broken back bond, and no added atom beneath a neighbour, is within 0.01 eV for each added atom, which is too near to rank.", "r²SCAN+rVV10": -3.08, "RPBE": -2.46, "rev-vdW-DF2": -2.82, "HSE06": -2.7}, {"member": "Cl", "note": "The added atoms lie on the surface, and break none of its back bonds.", "r²SCAN+rVV10": -3.02, "RPBE": -2.03, "rev-vdW-DF2": -2.7, "HSE06": -2.56}, {"member": "Br", "note": "The added atoms lie on the surface, and break none of its back bonds.", "r²SCAN+rVV10": -3.13, "RPBE": -2.0, "rev-vdW-DF2": -2.75, "HSE06": -2.61}], "agreement": {"margin": 0.03, "all methods": {"on_each_member's_sign": {"agree": 3, "disagree": 0}, "on_each_pair's_order": {"agree": 1, "disagree": 1, "too_close_to_tell": 1}}, "RPBE against r²SCAN+rVV10": {"on_each_member's_sign": {"agree": 3, "disagree": 0}, "on_each_pair's_order": {"agree": 1, "disagree": 1, "too_close_to_tell": 1}, "mean_difference": 0.913, "mean_absolute_difference_as_percent_of_the_mean_size": 29.7, "mean_absolute_difference_in_changes_between_members_as_percent_of_their_mean_size": 463.6}, "rev-vdW-DF2 against r²SCAN+rVV10": {"on_each_member's_sign": {"agree": 3, "disagree": 0}, "on_each_pair's_order": {"agree": 2, "disagree": 1}, "mean_difference": 0.32, "mean_absolute_difference_as_percent_of_the_mean_size": 10.4, "mean_absolute_difference_in_changes_between_members_as_percent_of_their_mean_size": 109.1}, "HSE06 against r²SCAN+rVV10": {"on_each_member's_sign": {"agree": 3, "disagree": 0}, "on_each_pair's_order": {"agree": 2, "disagree": 1}, "mean_difference": 0.453, "mean_absolute_difference_as_percent_of_the_mean_size": 14.7, "mean_absolute_difference_in_changes_between_members_as_percent_of_their_mean_size": 127.3}}}, {"quantity": "the rise of the vacuum level over the slab's inside, in eV", "methods_and_checks": [{"for": ["F"], "about": "r²SCAN+rVV10, on the lowest structures that a search on learned potentials and DFT's relaxations found. A mean or a change counts from the starting surface. RPBE, rev-vdW-DF2 and HSE06 are single points on the r²SCAN+rVV10 structures and lattice, and of those only rev-vdW-DF2 has dispersion. The cell keeps the untreated lattice, so a modified layer can be strained. Energies have no zero-point, thermal or spin–orbit terms, and none is a barrier. These values haven't been checked against measurements. The starting surface is a rearranged form, which a search with nothing added found below the surface as it was first made. A rebuilt layer's shift of levels depends on the structure that its search ended in, which all the methods share. In 76 such layers a second search moved it by a mean 22% (0.24 eV) in r²SCAN+rVV10, and by up to 2 eV, with a change of sign. It moved 78 plain overlayers' shifts by a mean 4%, and seven of those by 0.05 to 0.5 eV."}, {"for": ["Cl", "Br"], "about": "r²SCAN+rVV10, on the lowest structures that a search on learned potentials and DFT's relaxations found. A mean or a change counts from the starting surface. RPBE, rev-vdW-DF2 and HSE06 are single points on the r²SCAN+rVV10 structures and lattice, and of those only rev-vdW-DF2 has dispersion. The cell keeps the untreated lattice, so a modified layer can be strained. Energies have no zero-point, thermal or spin–orbit terms, and none is a barrier. These values haven't been checked against measurements. The starting surface is a rearranged form, which a search with nothing added found below the surface as it was first made."}], "members": [{"member": "F", "r²SCAN+rVV10": -0.08, "RPBE": -0.06, "rev-vdW-DF2": -0.07, "HSE06": -0.09}, {"member": "Cl", "r²SCAN+rVV10": 0.31, "RPBE": 0.32, "rev-vdW-DF2": 0.29, "HSE06": 0.31}, {"member": "Br", "r²SCAN+rVV10": 0.34, "RPBE": 0.33, "rev-vdW-DF2": 0.29, "HSE06": 0.33}], "agreement": {"margin": 0.03, "all methods": {"on_each_member's_sign": {"agree": 3, "disagree": 0}, "on_each_pair's_order": {"agree": 2, "disagree": 0, "too_close_to_tell": 1}}, "RPBE against r²SCAN+rVV10": {"on_each_member's_sign": {"agree": 3, "disagree": 0}, "on_each_pair's_order": {"agree": 2, "disagree": 0, "too_close_to_tell": 1}, "mean_difference": 0.00667, "mean_absolute_difference_as_percent_of_the_mean_size": 5.5, "mean_absolute_difference_in_changes_between_members_as_percent_of_their_mean_size": 7.1}, "rev-vdW-DF2 against r²SCAN+rVV10": {"on_each_member's_sign": {"agree": 3, "disagree": 0}, "on_each_pair's_order": {"agree": 2, "disagree": 0, "too_close_to_tell": 1}, "mean_difference": -0.02, "mean_absolute_difference_as_percent_of_the_mean_size": 11.0, "mean_absolute_difference_in_changes_between_members_as_percent_of_their_mean_size": 14.3}, "HSE06 against r²SCAN+rVV10": {"on_each_member's_sign": {"agree": 3, "disagree": 0}, "on_each_pair's_order": {"agree": 2, "disagree": 0, "too_close_to_tell": 1}, "mean_difference": -0.00667, "mean_absolute_difference_as_percent_of_the_mean_size": 2.7, "mean_absolute_difference_in_changes_between_members_as_percent_of_their_mean_size": 2.4}}}]}